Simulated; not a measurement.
{"material": "amorphous Ge₂₉Si₁₀S₄₀.₃Se₂₀.₇", "family": "chalcogenide glasses", "design": {"Ge": 29, "As": 0, "Sb": 0, "Si": 10, "Ga": 0, "chalcogens": {"S": 66, "Se": 34}}, "nominal_atomic_percent": {"Ge": 29, "Si": 10, "S": 40.26, "Se": 20.74}, "method": "One small cell of this glass, which a learned potential quenched from the melt. r²SCAN-D3 in the DFT code relaxed the atoms without spin, in a cell whose volume the potential had set, and HSE06 was run on the result. A gap lies between a cell's highest filled and lowest empty levels at Γ. The gap without tail states leaves about four orbitals per hundred atoms out of each band. The formation energy is from the elements' crystals, with no correction. The quench is many orders of magnitude faster than any real melt's, and the glass has no hydrogen or pores, so a deposited film may be denser or lighter. This composition may crystallise or unmix when it is really melted. In tests r²SCAN-D3 lowered the potential's resting cells by 20 to 75 meV/atom, so the potential's structures are approximate.", "check_against_measurements": "None of these values has been checked against measurements.", "atoms_in_the_cell": {"Ge": 24, "S": 33, "Se": 17, "Si": 8}, "shows_crystalline_order": false, "formation_energy_ev_per_atom": -0.324, "r2scan_gap_ev": 1.471, "r2scan_gap_without_tail_states_ev": 2.116, "hse06_gap_ev": 1.975, "hse06_gap_without_tail_states_ev": 2.662, "relaxation": {"converged": true, "steps": 24, "energy_change_ev": -2.305, "largest_force_left_ev_per_angstrom": 0.037}, "structure_from_the_learned_potential": {"cubic_cell_side_angstrom": 13.128, "positions_angstrom": {"Ge": [[4.158, 9.509, 12.866], [9.964, 2.424, 4.733], [6.949, 3.086, 8.945], [12.058, 8.902, 9.114], [0.009, 2.617, 12.916], [6.945, 3.644, 12.824], [4.418, 10.287, 7.846], [1.405, 6.048, 4.8], [0.862, 9.779, 1.417], [2.563, 0.734, 12.61], [7.564, 4.23, 2.302], [10.369, 2.985, 10.944], [8.735, 12.227, 4.893], [9.262, 8.235, 5.482], [3.86, 11.062, 2.298], [8.017, 0.566, 11.528], [3.539, 12.7, 5.415], [12.321, 6.838, 2.315], [4.656, 3.165, 10.125], [2.187, 1.721, 8.376], [6.302, 1.535, 3.546], [11.812, 12.737, 3.42], [12.938, 1.192, 9.332], [10.504, 11.166, 11.509]], "S": [[5.529, 10.329, 9.782], [4.997, 11.483, 0.405], [2.084, 2.171, 3.319], [12.263, 12.364, 8.286], [7.683, 3.254, 4.547], [7.073, 7.214, 9.299], [10.28, 8.815, 10.864], [7.554, 0.936, 9.395], [9.592, 0.601, 3.207], [2.438, 10.08, 11.534], [11.37, 7.663, 5.965], [11.052, 2.4, 8.929], [1.125, 5.473, 2.272], [2.173, 3.002, 12.997], [6.959, 6.408, 2.648], [3.533, 5.011, 5.133], [4.748, 1.839, 5.411], [9.429, 0.733, 6.553], [5.132, 3.348, 2.435], [8.963, 7.368, 0.244], [9.957, 1.349, 12.389], [5.018, 8.547, 6.571], [4.943, 12.313, 7.225], [12.372, 7.257, 0.106], [9.134, 9.01, 3.376], [5.793, 8.111, 12.308], [10.961, 11.233, 5.227], [5.09, 11.495, 4.047], [13.111, 4.22, 5.131], [12.684, 0.907, 5.226], [10.432, 5.767, 2.98], [3.777, 7.203, 9.705], [10.83, 10.407, 0.633]], "Se": [[8.055, 11.373, 11.721], [0.035, 0.456, 11.734], [3.351, 8.711, 1.874], [8.357, 4.294, 10.784], [6.352, 1.311, 13.002], [3.683, 0.876, 10.292], [0.471, 7.36, 10.248], [11.036, 6.922, 7.989], [1.707, 12.0, 2.346], [8.405, 9.786, 7.089], [12.043, 2.567, 1.931], [2.081, 10.004, 8.078], [7.818, 6.447, 5.971], [12.126, 4.352, 11.696], [4.856, 4.537, 12.082], [12.924, 8.786, 3.451], [2.762, 4.0, 8.915]], "Si": [[0.52, 3.609, 3.205], [11.392, 12.941, 6.456], [3.767, 3.222, 4.091], [8.916, 7.157, 2.354], [10.691, 8.495, 12.941], [2.254, 8.665, 9.918], [5.512, 8.28, 10.235], [6.95, 8.039, 7.328]]}}, "structure_relaxed_by_dft": {"cubic_cell_side_angstrom": 13.128, "positions_angstrom": {"Ge": [[4.072, 9.597, 13.04], [10.0, 1.819, 4.971], [7.029, 2.395, 8.679], [11.802, 8.693, 8.793], [12.938, 2.919, 13.001], [6.612, 3.815, 12.302], [4.593, 10.725, 7.987], [1.634, 6.089, 4.952], [0.811, 9.843, 1.521], [2.407, 1.215, 12.617], [6.981, 4.41, 1.598], [10.117, 2.897, 10.948], [8.777, 11.677, 5.04], [9.286, 7.87, 5.672], [3.768, 11.124, 2.547], [7.837, 0.318, 11.757], [3.862, 0.009, 5.406], [12.441, 6.87, 2.29], [4.635, 2.847, 9.682], [2.125, 1.353, 8.176], [6.232, 1.448, 2.458], [11.866, 12.48, 3.701], [12.87, 1.262, 9.417], [10.469, 11.4, 11.742]], "S": [[5.676, 10.588, 9.932], [4.745, 11.61, 0.57], [2.376, 2.293, 3.335], [12.08, 12.268, 8.704], [8.16, 2.817, 2.495], [7.075, 7.37, 9.475], [10.458, 9.043, 10.93], [7.666, 0.368, 9.589], [9.623, 0.141, 3.319], [2.359, 10.096, 11.689], [11.21, 6.883, 6.197], [10.947, 2.475, 8.956], [1.227, 5.559, 2.469], [1.862, 3.539, 12.708], [7.1, 6.374, 2.607], [3.878, 5.266, 4.893], [5.356, 2.017, 4.979], [9.222, 0.259, 6.756], [4.864, 3.585, 1.94], [9.093, 7.706, 0.314], [9.697, 1.37, 12.481], [5.163, 8.955, 6.691], [5.271, 12.693, 7.259], [12.648, 7.303, 0.091], [9.14, 8.819, 3.618], [5.698, 8.243, 12.411], [11.177, 10.949, 5.558], [5.16, 11.609, 4.144], [0.235, 4.17, 5.309], [12.306, 0.942, 5.586], [10.595, 5.682, 2.822], [3.772, 7.535, 9.589], [11.291, 10.483, 0.746]], "Se": [[8.105, 11.321, 12.602], [12.999, 0.718, 11.995], [3.486, 8.752, 2.063], [8.107, 4.085, 10.383], [5.984, 1.516, 12.661], [3.399, 0.784, 10.28], [0.55, 7.495, 9.797], [10.742, 6.484, 8.311], [1.577, 11.914, 2.832], [8.749, 9.567, 7.274], [12.227, 2.525, 2.173], [2.222, 10.57, 8.194], [7.464, 6.423, 6.112], [11.425, 4.489, 12.069], [4.651, 4.629, 11.343], [12.928, 8.725, 3.564], [2.97, 3.634, 8.186]], "Si": [[0.709, 3.622, 3.364], [11.255, 12.67, 6.825], [4.078, 3.407, 4.013], [9.089, 7.12, 2.341], [10.971, 8.615, 12.944], [2.235, 8.952, 9.854], [5.506, 8.505, 10.315], [6.948, 8.152, 7.486]]}}, "run_times": ["a learned potential's quench at 0.5 K/ps in LAMMPS, 4 melts to a run, 4 runs (400 atoms): 6,481 to 8,647 s each on 4 vCPUs (AMD EPYC).", "a learned potential's quench of 6 small cells in LAMMPS (80 atoms): 284 s on 4 vCPUs (AMD EPYC).", "r²SCAN-D3 relaxation, 6 runs (79 to 82 atoms): 70 to 282 s each on 16 vCPUs (AMD EPYC).", "r²SCAN-D3 single point, 6 runs (79 to 82 atoms): 8 to 25 s each on 16 vCPUs (AMD EPYC, Intel Xeon).", "HSE06 single point, 6 runs (79 to 82 atoms): 19 to 33 s each on 16 vCPUs (AMD EPYC)."]}